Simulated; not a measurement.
{"title": "A radical breaks one of a surface atom's bonds (the etchant: H; the surface: 4H-SiC(0001), with one F on each top Si atom; the site: 1; the bond: to *C (a back bond); the atom's end groups: F₃; the atom's bonds to the solid: 1; the atom that the radical attacks: its neighbour; the earlier steps: 2 × F₂)", "sort": "a radical breaks one of a surface atom's bonds", "series": [{"series": "A radical breaks one of a surface atom's bonds (the etchant: H; the surface: 4H-SiC(0001), with one F on each top Si atom; the site: 1; the bond: to *C (a back bond); the atom's end groups: F₃; the atom's bonds to the solid: 1; the earlier steps: 2 × F₂)", "what_changes": "the atom that the radical attacks", "here": "its neighbour"}, {"series": "A radical breaks one of a surface atom's bonds (the etchant: H; the surface: 4H-SiC(0001), with one F on each top Si atom; the site: 1; the atom's end groups at first: F; the atom that the radical attacks: its neighbour; the kind of bond: one to the solid; the earlier steps' gas: F₂)", "what_changes": "the number of earlier steps on that atom", "here": "2, (*C)SiF₃, bond to *C (a back bond)"}], "method": "The structures were to be converged with r²SCAN+rVV10 on a slab, in VASP 6.6.1, after any search for them with a learned potential.", "no_result": "The step wasn't searched, since the product of the earlier step (*C)₃SiF + F₂(g) → (*C)₂SiF₂ + *CF rearranged as it relaxed. ", "run_times": ["r²SCAN+rVV10 relaxation in VASP, with the learned potential PET-MAD choosing the steps, 2 runs (120 atoms): 373 to 444 s each on 16 vCPUs (AMD EPYC).", "r²SCAN+rVV10 single point in VASP, after a rough start in RPBE, 4 runs (120 to 122 atoms): 179 to 358 s each on 32 vCPUs (AMD EPYC).", "search for the lowest product with the learned potential PET-MAD and D3(BJ), 2 runs (122 atoms): 381 to 435 s each on 16 vCPUs (AMD EPYC).", "r²SCAN+rVV10 relaxation of a molecule in VASP, with the learned potential PET-MAD choosing the steps (2 atoms): 123 s on 8 vCPUs (AMD EPYC).", "r²SCAN+rVV10 single point of a molecule in VASP, after a rough start in RPBE (2 atoms): 95 s on 8 vCPUs (AMD EPYC).", "r²SCAN+rVV10 relaxation in VASP, with the learned potential PET-MAD choosing the steps, 2 runs (122 atoms): 221 to 308 s each on 32 vCPUs (AMD EPYC, Intel Xeon)."]}